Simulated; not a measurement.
{"film": "amorphous In–Sn–Zn oxide (In:Sn:Zn = 4:1:1)", "defect": "an oxygen vacancy", "series": "Oxygen vacancies in amorphous In–Sn–Zn oxide (In:Sn:Zn = 4:1:1), from site to site", "method": "Plane-wave PAW DFT in our DFT code, at the one k-point (¼, ¼, ¼) and at the film's own fixed lattice. r²SCAN found the structures, with the middle of a smooth cutoff at 330 eV in the searches and then at 540 eV. HSE06, DD-PBE0 and HISS are single points at those structures, at 510 eV. DD-PBE0 has 1/ε∞ = 0.248 of exact exchange, by the film's calculated ε∞, and HISS is a double range-separated hybrid. An even number of electrons was relaxed without spin, and then tested for a lower magnetic state in r²SCAN, but in the hybrids only at saddles with a narrow gap. \"HSE06, relaxed\" is no single point, but has each structure converged again in HSE06. At each charge DFT relaxed starting structures about the site, and for a full shell that stayed there a learned potential proposed more. The lowest form at the site was taken, which needn't be the lowest in the cell. Where hops were searched, it then settled, step by step, into any lower minimum that it reaches with its electrons kept, either over less than 0.2 eV or, if that minimum is no hop away, by a way no higher than its lowest hop. Values are for the settled form unless they say otherwise. A vacancy lies at that O site of the perfect film which is left over when all O are matched to those by the least movement, so it can move while trapped electrons stay on some of the same metals. An ionised one often settles at another site, and its main level then includes that move. Annealing, which wasn't done, would let an ionised one find lower sites and the glass close up further about it, and so raise its levels. Where no other start held two electrons, some moved metals or an O by 1 to 3 Å to make room for them, and how fast such a form arises is unknown. A hop moves an O or H by over 1.5 Å to another site, or changes what an H is bonded to. It keeps any trapped electrons at every minimum and saddle on its way, and in r²SCAN has a barrier back of at least 0.15 eV. Its barrier is r²SCAN's highest saddle over the start, with no zero-point energy or correction for images. Where it has several, those within 0.1 eV of that one were tested too, and some lower ones, as where its prefactor is large. Its rate adds the waiting time over any of them that lengthens the wait by a quarter or more in some method. An untested one may still be the slowest. A rate is along that one way, and counts no time in any minimum but the start. A hop's end may fall further. A single hop may be undone, so these aren't the activation energies of diffusion. Climbing-image nudged elastic bands (NEBs) ran towards the likeliest neighbouring minima. A saddle was sought at each hump, and any that converged was relaxed down both sides, until saddles, or NEBs with no hump, joined the two ends, or a few rounds had run. The lowest hops found are given, with each sort of end in turn. Rates are from harmonic transition-state theory with quantum modes and no thermal expansion, times Skodje and Truhlar's tunnelling factor for a parabolic barrier. A prefactor is one saddle's rate divided by exp(−barrier/kT), so it includes the zero-point energy, which the barrier leaves out. Every method's rate has r²SCAN's prefactor, in which any other mode within 15 cm⁻¹ of zero counts as 15. The modes are the whole cell's, at the lower cutoff. Structures and charges are r²SCAN's. A metal counts as bonded to O and to H within 2.65 and 2.45 Å for In, 2.6 and 2.35 Å for Sn and 2.5 and 2.25 Å for Zn. A bond to O is broken or made if it passes that by 0.15 Å on both sides. Coordinates are in Å from the O, the vacant site, the H or the middle of two H.", "film's_making": "The film is modelled by 6 cubic and periodic cells of 150 atoms, with no surface and no hydrogen of their own. They're fully oxidised (In at +3, Sn at +4, Zn at +2), so no cation dopes them, and they have no carriers. A learned potential cooled each from a melt, at 30 K/ps from 1,900 to 700 K, at no pressure. Its cations began mixed at random, and cells so small can't show whether they would separate. r²SCAN relaxed the cells to zero pressure, though a cube keeps a shear stress, mostly of 1 to 2 GPa, and aged them: it put a vacancy (neutral, and +2) or a proton at each O, or a hydride beside each metal atom, relaxed, undid that and relaxed again, and kept forms that were over 0.04 eV lower with no O–O or metal–metal bond. A wider search can still find lower ones. A sputtered or ALD film isn't made so, and its structure may differ.", "known_errors": "A random sample of defects was repeated, across some tens of amorphous oxides of In or Sn with various other cations. At the same structures, 55 r²SCAN barriers differed in VASP by 0.04 eV (root mean square; 5% of their mean). Against the RPA at the same structures, 227 barriers differed by 14% of their mean in r²SCAN, 8% in HSE06, 7% in DD-PBE0 and 18% in HISS (root mean squares). On average r²SCAN's were 7% lower, and HISS's 7% higher. The following tests are of the same methods in amorphous In–Ga–Zn oxides, and not in this film. At 34 sites r²SCAN's search was repeated with twice the effort and another seed. Of their 50 lowest barriers, 37 stayed within 0.05 eV. The rest moved by a median of 24%, and three several-fold, mostly as the defect began in another form. At the full cutoff and with opposite finite differences, 12 hops' r²SCAN prefactors moved by 0.08 of a decade (root mean square; 20%), but the harmonic approximation itself wasn't tested. Converged again in cells eight times as large, in r²SCAN at the lower cutoff, 61 barriers moved by 0.10 eV (root mean square; 12% of their mean), and most where the defect rearranges the film widely. Nine more had saddles whose filled level lay over r²SCAN's conduction edge or within 0.3 eV of it, and at least four of those ionised. Even with their electrons kept at the defect, the nine fell by 25% on average (17% in HSE06 at those structures), and two by over 75%. ", "lab_check": "Nothing that this method gives for defects in this film has been checked against measurements. Against six measured amorphous oxides with Sn or Mg, HSE06's gaps were on average 31% too narrow, and HISS's and DD-PBE0's 12 and 15% off (root mean squares). What follows is of the same method in oxides of In, Ga and Zn alone. We found no measured barrier or rate that is known to be this defect's, so these values are unchecked. Models of films' anneals and transistors' drift that were built on like calculations have missed their tests against measurements.", "cell": {"atoms": "In40 Sn10 Zn10 O90", "side_Å": 12.41, "film's_density_g/cm³": 6.72}, "site": "cell 3, site 107 (InSn2Zn), an O that was chosen at random, apart from its cell's others", "charges": [{"charge": "+2", "start": {"vacant_O_site_in_the_perfect_film,_which_isn't_the_chosen_one": {"its_metals_(and_how_many_O_each_has)": "Sn at 2.02 Å (6 O), In at 2.06 Å (5 O), In at 2.13 Å (6 O), In at 2.51 Å (6 O)", "Bader_charge_e": -1.31, "electron's_potential_energy_over_the_mean_at_O_eV": -0.24}}, "search": "20 relaxations at neighbouring places, 61 NEBs and 54 saddles", "hops": [{"hop": "the vacancy moves", "saddles_on_the_way": 2, "at_the_highest": "a rearrangement on the way", "film's_change": {"furthest_move": "O by 1.94 Å", "move_over_0.5_Å": "12 O, 5 In and 1 Sn", "bonds_broken": "10 In–O and 2 Sn–O", "bonds_made": "9 In–O and 2 Zn–O"}, "saddle": {"its_unstable_mode_moves_most": "O", "moving_O's_metals": "In at 2.03 Å (4 O), Sn at 2.03 Å (6 O), In at 2.46 Å (6 O)", "atoms_within_3.5_Å_of_the_moving_O_xyz": "O 0.00 0.00 0.00; In -0.46 -1.12 -1.62; Sn -1.50 0.74 1.15; In 1.70 1.65 0.66; O -0.22 2.34 1.16; O 2.20 -0.14 1.67; O -2.59 0.76 -0.62; O 1.04 -2.44 -0.96; O -2.46 -1.08 1.37; In 0.44 -3.01 0.89; O -0.95 0.21 3.10; O 2.86 1.48 -1.07; In 1.01 -0.50 3.29", "imaginary_wavenumber_cm⁻¹": 57}, "end": {"metals_about_the_emptied_site": "InSn2"}, "end_over_the_start_eV": {"r²SCAN": 0.23, "HSE06": 0.18, "DD-PBE0": 0.19, "HISS": 0.19}, "barrier_eV": {"r²SCAN": 0.7, "HSE06": 0.71, "DD-PBE0": 0.71, "HISS": 0.79, "HSE06, relaxed": 0.72}, "barrier's_range_across_methods": {"eV": 0.1, "percent_of_their_mean": 13}, "zero-point_change_eV": -0.02, "rates": {"100 °C": {"prefactor_THz": 12.0, "log10_of_the_rate_per_second": {"r²SCAN": 3.7, "HSE06": 3.5, "DD-PBE0": 3.4, "HISS": 2.4, "HSE06, relaxed": 3.3}, "range_in_decades": 1.3}, "250 °C": {"prefactor_THz": 12.0, "log10_of_the_rate_per_second": {"r²SCAN": 6.4, "HSE06": 6.2, "DD-PBE0": 6.2, "HISS": 5.4, "HSE06, relaxed": 6.1}, "range_in_decades": 0.9}, "400 °C": {"prefactor_THz": 11.0, "log10_of_the_rate_per_second": {"r²SCAN": 7.8, "HSE06": 7.7, "DD-PBE0": 7.7, "HISS": 7.1, "HSE06, relaxed": 7.6}, "range_in_decades": 0.7}}, "notes": ["At the end, relaxing in HSE06 led to another structure, with a move of 0.5 Å, so that has no value."]}, {"hop": "the vacancy moves", "saddles_on_the_way": 2, "at_the_highest": "a rearrangement on the way", "film's_change": {"furthest_move": "In by 1.59 Å", "move_over_0.5_Å": "11 In, 19 O and 3 Zn", "bonds_broken": "17 In–O, 1 Sn–O and 1 Zn–O", "bonds_made": "9 In–O, 2 Sn–O and 3 Zn–O"}, "saddle": {"its_unstable_mode_moves_most": "O", "moving_O's_metals": "Zn at 1.90 Å (5 O), In at 2.09 Å (5 O), In at 2.57 Å (6 O)", "atoms_within_3.5_Å_of_the_moving_O_xyz": "O 0.00 0.00 0.00; Zn -0.55 1.35 1.22; In 0.49 -1.55 -1.31; In 2.45 0.75 0.16; Sn -2.58 -0.72 -0.10; O -1.68 -1.73 -1.50; O 1.69 1.22 2.08; O 2.60 -1.24 0.84; O -2.69 1.09 0.82; O -0.30 -2.54 1.70; O 1.05 -0.29 -2.90; In 1.50 -1.46 2.55; O 2.01 2.49 -0.90; O -0.35 3.31 0.85", "imaginary_wavenumber_cm⁻¹": 183}, "end": {"metals_about_the_emptied_site": "InSn2Zn"}, "end_over_the_start_eV": {"r²SCAN": 0.43, "HSE06": 0.49, "DD-PBE0": 0.49, "HISS": 0.67}, "barrier_eV": {"r²SCAN": 0.79, "HSE06": 0.88, "DD-PBE0": 0.88, "HISS": 1.1, "HSE06, relaxed": 0.89}, "barrier's_range_across_methods": {"eV": 0.32, "percent_of_their_mean": 35}, "zero-point_change_eV": -0.07, "other_saddles_that_slow_it": [{"over_r²SCAN's_highest_eV": {"r²SCAN": -0.09, "HSE06": -0.17, "DD-PBE0": -0.16, "HISS": -0.31}, "imaginary_wavenumber_cm⁻¹": 57, "zero-point_change_eV": -0.02, "prefactor_THz": {"100 °C": 12.0, "250 °C": 12.0, "400 °C": 11.0}}], "rates": {"100 °C": {"prefactor_THz": 31.0, "log10_of_the_rate_per_second": {"r²SCAN": 2.8, "HSE06": 1.6, "DD-PBE0": 1.6, "HISS": -1.4, "HSE06, relaxed": 1.4}, "range_in_decades": 4.2}, "250 °C": {"prefactor_THz": 23.0, "log10_of_the_rate_per_second": {"r²SCAN": 5.7, "HSE06": 4.9, "DD-PBE0": 4.9, "HISS": 2.7, "HSE06, relaxed": 4.7}, "range_in_decades": 3.0}, "400 °C": {"prefactor_THz": 21.0, "log10_of_the_rate_per_second": {"r²SCAN": 7.3, "HSE06": 6.7, "DD-PBE0": 6.7, "HISS": 5.1, "HSE06, relaxed": 6.6}, "range_in_decades": 2.2}}, "notes": ["At the end, relaxing in HSE06 led to another structure, with a move of 0.7 Å, so that has no value.", "Its rates count the other saddle given too, while the barrier and the prefactor beside them are those of r²SCAN's highest alone. A height over it is from single points at both saddles, as the search left them, with spin tested only at a narrow gap. Relaxed HSE06 takes HSE06's."]}, {"hop": "the vacancy moves", "saddles_on_the_way": 2, "film's_change": {"furthest_move": "O by 2.85 Å", "move_over_0.5_Å": "10 O, 6 In and 1 Sn", "bonds_broken": "11 In–O and 1 Sn–O", "bonds_made": "8 In–O, 2 Sn–O and 2 Zn–O"}, "saddle": {"its_unstable_mode_moves_most": "O", "moving_O's_metals": "Sn at 2.01 Å (6 O), In at 2.02 Å (5 O), In at 2.08 Å (6 O)", "atoms_within_3.5_Å_of_the_moving_O_xyz": "O 0.00 0.00 0.00; Sn -0.73 -1.20 -1.44; In 1.73 1.01 -0.21; In -1.59 0.44 1.27; O -2.20 -1.14 0.04; O 0.84 -0.01 -2.36; O 1.40 1.67 1.70; O -0.37 -0.89 2.67; O -1.85 -0.06 -2.63; O 3.23 -0.49 -0.08; In 0.59 -2.58 1.95; O -1.21 2.42 2.13; O 0.29 -2.77 -2.06", "imaginary_wavenumber_cm⁻¹": 75}, "end": {"metals_about_the_emptied_site": "In2"}, "end_over_the_start_eV": {"r²SCAN": 0.5, "HSE06": 0.44, "DD-PBE0": 0.45, "HISS": 0.45, "HSE06, relaxed": 0.46}, "barrier_eV": {"r²SCAN": 0.95, "HSE06": 0.85, "DD-PBE0": 0.86, "HISS": 0.9, "HSE06, relaxed": 0.84}, "barrier's_range_across_methods": {"eV": 0.11, "percent_of_their_mean": 12}, "zero-point_change_eV": 0.0, "rates": {"100 °C": {"prefactor_THz": 9.5, "log10_of_the_rate_per_second": {"r²SCAN": 0.1, "HSE06": 1.4, "DD-PBE0": 1.3, "HISS": 0.8, "HSE06, relaxed": 1.6}, "range_in_decades": 1.5}, "250 °C": {"prefactor_THz": 11.0, "log10_of_the_rate_per_second": {"r²SCAN": 3.9, "HSE06": 4.8, "DD-PBE0": 4.7, "HISS": 4.4, "HSE06, relaxed": 4.9}, "range_in_decades": 1.0}, "400 °C": {"prefactor_THz": 11.0, "log10_of_the_rate_per_second": {"r²SCAN": 5.9, "HSE06": 6.6, "DD-PBE0": 6.6, "HISS": 6.3, "HSE06, relaxed": 6.7}, "range_in_decades": 0.8}}}]}, {"charge": "0", "start": {"vacant_O_site_in_the_perfect_film": {"its_metals_(and_how_many_O_each_has)": "Zn at 1.90 Å (4 O), Sn at 2.01 Å (6 O), In at 2.15 Å (6 O), Sn at 2.34 Å (6 O)", "Bader_charge_e": -1.3, "electron's_potential_energy_over_the_mean_at_O_eV": -0.46}, "trapped_electrons": {"of_the_highest_filled_level": "Sn with 4 O has 24% (and gains 1.03 e), Zn with 4 O has 7% (and gains 0.12 e)", "closest_of_those_metals": "Sn–Zn at 2.64 Å, against 3.34 in the perfect film"}}, "search": "13 relaxations at neighbouring places, 16 NEBs and 16 saddles", "ionising": "It can give electrons to the conduction band. In r²SCAN the lowest such way found has its top 0.41 eV over the start. That is only an upper bound, and has no rate, since the band lies well over its true edge at this k-point. That way is lower than any hop that was found at this charge, so in r²SCAN it would probably ionise first.", "hops": [{"hop": "the vacancy moves", "saddles_on_the_way": 2, "film's_change": {"furthest_move": "O by 3.49 Å", "move_over_0.5_Å": "8 O, 3 Sn, 4 In and 1 Zn", "bonds_broken": "5 In–O, 5 Sn–O and 2 Zn–O", "bonds_made": "10 In–O, 6 Sn–O and 2 Zn–O"}, "saddle": {"its_unstable_mode_moves_most": "O", "moving_O's_metals": "Zn at 1.88 Å (3 O), In at 2.06 Å (5 O), In at 2.20 Å (6 O)", "atoms_within_3.5_Å_of_the_moving_O_xyz": "O 0.00 0.00 0.00; Zn 1.26 -1.38 0.15; In -0.53 1.98 -0.17; In -1.32 -0.60 1.66; O -2.38 0.97 0.08; O 0.58 0.17 2.58; O -1.21 1.41 -2.27; Sn -1.16 -2.70 -0.67; O 2.28 -1.59 -1.51; O 2.84 -0.96 1.21; O -1.84 -1.46 -2.22; Sn -2.78 0.17 -1.69; O -2.87 -1.83 0.60; Sn 2.34 2.16 -1.42; O -0.65 3.07 1.56", "imaginary_wavenumber_cm⁻¹": 66}, "end": {"trapped_electrons": {"of_the_highest_filled_level": "In with 4 O has 19% (and gains 0.73 e), Zn with 3 O has 13% (and gains 0.27 e), Sn with 5 O has 6% (and gains 0.27 e)", "closest_of_those_metals": "In–Zn at 2.72 Å, against 3.56 in the perfect film"}, "metals_about_the_emptied_site": "In2SnZn"}, "end_over_the_start_eV": {"r²SCAN": 0.3, "HSE06": 0.43, "DD-PBE0": 0.43, "HISS": 0.52}, "barrier_eV": {"r²SCAN": 2.55, "HSE06": 2.67, "DD-PBE0": 2.7, "HISS": 2.83, "HSE06, relaxed": 2.69}, "barrier's_range_across_methods": {"eV": 0.28, "percent_of_their_mean": 11}, "zero-point_change_eV": 0.0, "rates": {"100 °C": {"prefactor_THz": 3.4, "log10_of_the_rate_per_second": {"DD-PBE0": -23.9, "HISS": -25.7}, "range_in_decades": 1.8}, "250 °C": {"prefactor_THz": 3.6, "log10_of_the_rate_per_second": {"DD-PBE0": -13.4, "HISS": -14.7}, "range_in_decades": 1.3}, "400 °C": {"prefactor_THz": 3.7, "log10_of_the_rate_per_second": {"DD-PBE0": -7.6, "HISS": -8.6}, "range_in_decades": 1.0}}, "notes": ["At the saddle, in r²SCAN, HSE06 and relaxed HSE06, the highest filled level lies over the conduction edge or within 0.3 eV of it, so in a larger cell the band may take its electrons.", "At the end, relaxing in HSE06 led to another structure, with a move of 0.5 Å, so that has no value."]}], "notes": ["The search went on past any minimum in which its electrons stayed on the same two metals, or in the same lone pair of a Sn, Sb or Ge, and counted that as its own site."]}], "note_on_the_runs": "A run of rough relaxations has up to four, with the time of all and the steps of the longest.", "run_times": ["rough r²SCAN relaxations of a search, in our DFT code, 10 runs (149 atoms): 227 to 1,501 s each on 4 vCPUs (AMD EPYC, Intel Xeon).", "rough r²SCAN bands, with their saddles and descents, in our DFT code, 77 runs (149 atoms): 106 to 4,891 s each on 4 vCPUs (AMD EPYC, Intel Xeon).", "r²SCAN saddle search and single point, in our DFT code, 5 runs (149 atoms): 207 to 826 s each on 8 vCPUs (AMD EPYC, Intel Xeon).", "single points in HSE06, DD-PBE0, HISS, with the search for lower states, in our DFT code, 8 runs (149 atoms): 35 to 88 s each on one H100.", "HSE06 saddle search and single point, in our DFT code, 4 runs (149 atoms): 27 to 50 s each on one H100.", "r²SCAN relaxation and single point, in our DFT code, 4 runs (149 atoms): 148 to 605 s each on 8 vCPUs (AMD EPYC, Intel Xeon).", "HSE06 relaxation and single point, in our DFT code, 4 runs (149 atoms): 21 to 29 s each on one H100.", "the whole cell's rough r²SCAN force constants, by finite differences, in our DFT code, 6 runs (149 atoms): 131 to 176 s each on one H100.", "single points in r²SCAN, HSE06, DD-PBE0, HISS, with the search for lower states, in our DFT code, 2 runs (149 atoms): 39 to 53 s each on one H100."]}